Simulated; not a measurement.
{"formula": "Sr3La2Ge4", "space_group": "P2_1/c", "property": "orbital make-up of the electronic states", "method": {"name": "r²SCAN, with Löwdin's projections of the states", "program": "our DFT code", "known_error": "In our tests on 61 crystals, our DFT code and VASP agreed within 0.05 eV on a centre and 1 point on a share nine times in ten, but another choice of orbitals often changes a share by 10 to 60% of itself, and typically moves a centre by 0.1 eV, or by 0.3 for an early metal's d and 0.7 for a metal's p."}, "notes": ["Our DFT code projects the states on free atoms' orbitals, made orthogonal by Löwdin's method, and our own script averages over energy, so counts and shares are approximate.", "A shell's centre is the mean energy of the middle 80% of its filled states, over all its element's atoms, and its marks are the means around their 10% and 90% points. Its count includes its share of the bonds, so a formally empty shell has one too.", "Energies are from the valence-band top, and states are counted down to −12 eV, or −17 for La 5d, Ge 4s and Ge 4p. A shell may have gaps between its marks, so its centre is a mean and needn't be a level. Weight in a distant band can pull a mark far out, and the centre too.", "The shares of the highest filled and the lowest empty state are means over any states that are degenerate with them. Those within 0.3 eV can differ, since a flatter band nearby can outweigh that state.", "The rest of the states lies in shells that aren't named, such as most elements' outer s, or in no orbital, as between the atoms. Most metals' empty p shells aren't projected on, so their neighbours' counts and shares take in part of that weight.", "The empty d shell of Sr is projected on for the shares, and not for the counts.", "The d shells of Sr and La are wide enough to take in part of the neighbours' states, so their weight in the filled states can be too high.", "The f shell of La is empty in the free atom, so its count is mixed in from other states, and its weight in the filled states depends much on the projection.", "r²SCAN puts the empty f levels of La too low, so their share of the lowest empty states can be too high."], "caution": "The crystal's structure or ground state is in some doubt; see the notes after the results.", "values": {"filled_shells": {"La 5d": {"electrons_per_atom": 2.2, "centre_eV": -1.89, "lower_mark_eV": -6.8, "upper_mark_eV": -0.6}, "La 4f": {"electrons_per_atom": 0.2, "centre_eV": -1.07, "lower_mark_eV": -4.1, "upper_mark_eV": -0.3}, "Ge 4s": {"electrons_per_atom": 1.5, "centre_eV": -7.73, "lower_mark_eV": -9.0, "upper_mark_eV": -6.0}, "Ge 4p": {"electrons_per_atom": 3.4, "centre_eV": -1.54, "lower_mark_eV": -3.4, "upper_mark_eV": -0.4}}, "shares_within_0.3_eV_of_the_valence_band_top_percent": {"Ge 4p": 55, "Sr 4d": 26, "La 5d": 9, "La 4f": 4, "Ge 4s": 1, "the rest": 5}, "shares_within_0.3_eV_of_the_conduction_band_bottom_percent": {"La 5d": 44, "Sr 4d": 26, "Ge 4p": 16, "La 4f": 3, "Ge 4s": 2, "the rest": 9}, "shares_of_the_highest_filled_state_percent": {"Ge 4p": 58, "Sr 4d": 26, "La 5d": 7, "La 4f": 4, "the rest": 5}, "shares_of_the_lowest_empty_state_percent": {"La 5d": 41, "Sr 4d": 21, "Ge 4p": 17, "Ge 4s": 4, "La 4f": 2, "the rest": 16}}, "structure": {"cell": {"a": 8.303, "b": 8.332, "c": 8.096, "beta": 105.38}, "sites": [["Sr", "2a", 0, 0, 0], ["Sr", "4e", 0.3004, 0.1847, 0.4138], ["La", "4e", 0.2607, 0.6794, 0.2483], ["Ge", "4e", 0.0103, 0.6065, 0.8883], ["Ge", "4e", 0.4228, 0.5355, 0.6175]], "relaxed_in": "r²SCAN", "starting_structure": "a guess, made by putting other elements into another crystal's structure, and relaxing or resizing it with learned potentials"}, "ground_state": {"method": "r²SCAN", "program": "our DFT code", "energy_above_hull_meV_per_atom": 0, "magnetic_order": "none"}, "notes_on_the_results": {"notes": ["The remaining notes are on the crystal's structure and ground state.", "In r²SCAN, a gap as narrow as this crystal's is often half the real one, or less."]}, "run_times": {"this_property": ["Our DFT code, r²SCAN single point with density of states, 2 runs (18 atoms, 4×4×4 k-mesh, 7×7×7 k-mesh for the density of states): 67 to 71 s each on 16 vCPUs (AMD EPYC).", "Of these, the runs added for the analysis of the shells (methods run: r²SCAN) used 18 vCPU-minutes.", "Of these, the runs added for the analysis of the band edges (methods run: r²SCAN) used 19 vCPU-minutes.", "A calculation may also rest on runs that weren't added for it."]}}